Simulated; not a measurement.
{"series": "The 180° wall on (10-10), the zigzag inversion boundary IDB*, in AlN, with O in place of N, with a charge of +1, at (0.667, 0.333, 0) of the non-polar parent's cell", "what_changes": "the cell's width", "about": "These values are gathered from the members' own records, and the series may have further members that aren't given here. A pair of members is compared in the methods that have both. The methods disagree on it if two put it in opposite orders, each by more than any stated margin, and it's otherwise too close to tell if one is within that margin. Signs are counted likewise. A percentage is null where the mean size is within the margin. Agreement between methods doesn't show that they're right.", "quantities": [{"quantity": "the defect's binding energy to the wall, in eV", "methods_and_checks": ["Plane-wave PAW DFT at 0 K in the DFT code. The structures are r²SCAN+rVV10's, and the other methods are single points on those, scaled to their own lattices. No measured binding energy was found. In cells of 1.5 to 2.25 times the area, those of 54 cases in wurtzites changed on average by 7% of their mean size (one more took another form), three in PbTiO₃ by 27% and nine in HfO₂ by 23%."], "members": [{"member": "one defect to 93 Å²", "r²SCAN+rVV10": 0.135, "r²SCAN": 0.135, "PBEsol": 0.131, "LDA": 0.133, "HSE06": 0.139}, {"member": "one defect to 185 Å²", "r²SCAN+rVV10": 0.136, "r²SCAN": 0.135, "PBEsol": 0.131, "LDA": 0.133, "HSE06": 0.139}], "agreement": {"margin": 0.02, "all methods": {"on_each_member's_sign": {"agree": 2, "disagree": 0}, "on_each_pair's_order": {"agree": 0, "disagree": 0, "too_close_to_tell": 1}}, "r²SCAN against r²SCAN+rVV10": {"on_each_member's_sign": {"agree": 2, "disagree": 0}, "on_each_pair's_order": {"agree": 0, "disagree": 0, "too_close_to_tell": 1}, "mean_difference": -0.0005, "mean_absolute_difference_as_percent_of_the_mean_size": 0.4, "mean_absolute_difference_in_changes_between_members_as_percent_of_their_mean_size": null}, "PBEsol against r²SCAN+rVV10": {"on_each_member's_sign": {"agree": 2, "disagree": 0}, "on_each_pair's_order": {"agree": 0, "disagree": 0, "too_close_to_tell": 1}, "mean_difference": -0.0045, "mean_absolute_difference_as_percent_of_the_mean_size": 3.3, "mean_absolute_difference_in_changes_between_members_as_percent_of_their_mean_size": null}, "LDA against r²SCAN+rVV10": {"on_each_member's_sign": {"agree": 2, "disagree": 0}, "on_each_pair's_order": {"agree": 0, "disagree": 0, "too_close_to_tell": 1}, "mean_difference": -0.0025, "mean_absolute_difference_as_percent_of_the_mean_size": 1.8, "mean_absolute_difference_in_changes_between_members_as_percent_of_their_mean_size": null}, "HSE06 against r²SCAN+rVV10": {"on_each_member's_sign": {"agree": 2, "disagree": 0}, "on_each_pair's_order": {"agree": 0, "disagree": 0, "too_close_to_tell": 1}, "mean_difference": 0.0035, "mean_absolute_difference_as_percent_of_the_mean_size": 2.6, "mean_absolute_difference_in_changes_between_members_as_percent_of_their_mean_size": null}}}, {"quantity": "the barrier of the step through the defect, as the mean of its two directions, less the clean wall's, in eV", "methods_and_checks": ["Plane-wave PAW DFT at 0 K in the DFT code. The structures are r²SCAN+rVV10's, and the other methods are single points on those, scaled to their own lattices. These barriers are for a periodic cell, and none has been checked against a measurement. In AlN eight defects' effects on one changed by 100% of their mean size, on average, in a cell of twice the area. The wall was held flat, so that all the rows of atoms in one plane reverse together. A wall that moves row by row meets lower barriers."], "members": [{"member": "one defect to 93 Å²", "r²SCAN+rVV10": -0.089, "r²SCAN": -0.084, "PBEsol": -0.091, "LDA": -0.1, "HSE06": -0.084}, {"member": "one defect to 185 Å²", "r²SCAN+rVV10": -0.362, "r²SCAN": -0.357, "PBEsol": -0.351, "LDA": -0.364, "HSE06": -0.363}], "agreement": {"margin": 0.02, "all methods": {"on_each_member's_sign": {"agree": 2, "disagree": 0}, "on_each_pair's_order": {"agree": 1, "disagree": 0}}, "r²SCAN against r²SCAN+rVV10": {"on_each_member's_sign": {"agree": 2, "disagree": 0}, "on_each_pair's_order": {"agree": 1, "disagree": 0}, "mean_difference": 0.005, "mean_absolute_difference_as_percent_of_the_mean_size": 2.2, "mean_absolute_difference_in_changes_between_members_as_percent_of_their_mean_size": 0.0}, "PBEsol against r²SCAN+rVV10": {"on_each_member's_sign": {"agree": 2, "disagree": 0}, "on_each_pair's_order": {"agree": 1, "disagree": 0}, "mean_difference": 0.0045, "mean_absolute_difference_as_percent_of_the_mean_size": 2.9, "mean_absolute_difference_in_changes_between_members_as_percent_of_their_mean_size": 4.8}, "LDA against r²SCAN+rVV10": {"on_each_member's_sign": {"agree": 2, "disagree": 0}, "on_each_pair's_order": {"agree": 1, "disagree": 0}, "mean_difference": -0.0065, "mean_absolute_difference_as_percent_of_the_mean_size": 2.9, "mean_absolute_difference_in_changes_between_members_as_percent_of_their_mean_size": 3.3}, "HSE06 against r²SCAN+rVV10": {"on_each_member's_sign": {"agree": 2, "disagree": 0}, "on_each_pair's_order": {"agree": 1, "disagree": 0}, "mean_difference": 0.002, "mean_absolute_difference_as_percent_of_the_mean_size": 1.3, "mean_absolute_difference_in_changes_between_members_as_percent_of_their_mean_size": 2.2}}}, {"quantity": "the highest climb to pass the defect, in the harder direction, less the clean wall's barrier, in eV", "methods_and_checks": ["Plane-wave PAW DFT at 0 K in the DFT code. The structures are r²SCAN+rVV10's, and the other methods are single points on those, scaled to their own lattices. These barriers are for a periodic cell, and none has been checked against a measurement. In AlN eight defects' effects on one changed by 100% of their mean size, on average, in a cell of twice the area. The wall was held flat, so that all the rows of atoms in one plane reverse together. A wall that moves row by row meets lower barriers."], "members": [{"member": "one defect to 93 Å²", "r²SCAN+rVV10": 0.172, "r²SCAN": 0.173, "PBEsol": 0.159, "LDA": 0.158, "HSE06": 0.174}, {"member": "one defect to 185 Å²", "r²SCAN+rVV10": 0.136, "r²SCAN": 0.135, "PBEsol": 0.132, "LDA": 0.133, "HSE06": 0.139}], "agreement": {"margin": 0.02, "all methods": {"on_each_member's_sign": {"agree": 2, "disagree": 0}, "on_each_pair's_order": {"agree": 1, "disagree": 0}}, "r²SCAN against r²SCAN+rVV10": {"on_each_member's_sign": {"agree": 2, "disagree": 0}, "on_each_pair's_order": {"agree": 1, "disagree": 0}, "mean_difference": 0.0, "mean_absolute_difference_as_percent_of_the_mean_size": 0.6, "mean_absolute_difference_in_changes_between_members_as_percent_of_their_mean_size": 5.6}, "PBEsol against r²SCAN+rVV10": {"on_each_member's_sign": {"agree": 2, "disagree": 0}, "on_each_pair's_order": {"agree": 1, "disagree": 0}, "mean_difference": -0.0085, "mean_absolute_difference_as_percent_of_the_mean_size": 5.5, "mean_absolute_difference_in_changes_between_members_as_percent_of_their_mean_size": 25.0}, "LDA against r²SCAN+rVV10": {"on_each_member's_sign": {"agree": 2, "disagree": 0}, "on_each_pair's_order": {"agree": 1, "disagree": 0}, "mean_difference": -0.0085, "mean_absolute_difference_as_percent_of_the_mean_size": 5.5, "mean_absolute_difference_in_changes_between_members_as_percent_of_their_mean_size": 30.6}, "HSE06 against r²SCAN+rVV10": {"on_each_member's_sign": {"agree": 2, "disagree": 0}, "on_each_pair's_order": {"agree": 1, "disagree": 0}, "mean_difference": 0.0025, "mean_absolute_difference_as_percent_of_the_mean_size": 1.6, "mean_absolute_difference_in_changes_between_members_as_percent_of_their_mean_size": 2.8}}}]}